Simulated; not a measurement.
{"formula": "BaB2Se4", "space_group": "Cc", "property": "band gap", "method": {"name": "HSE06, without phonons or spin–orbit coupling, but for the values that name the coupling", "program": "dft", "known_error": "In our tests on 150 semiconductors to which it gave 1 to 4 eV, HSE06 missed the measured gap by 0.3 eV on average, and was up to about 1 eV too narrow in ionic ones."}, "notes": ["HSE06's band edges were sought on its k-mesh, at points where the ground state's bands lie at or near their edges, and where its own levels pointed to a narrower gap. So a place that symmetry doesn't fix is usually taken from those bands, and is only rough.", "Coordinates of k are in the reciprocal axes of the conventional cell."], "structure": {"cell": {"a": 6.927, "b": 16.517, "c": 6.38, "beta": 112.34}, "sites": [["Ba", "4a", 0, 0.1556, 0], ["B", "4a", 0.0821, 0.4798, 0.9101], ["B", "4a", 0.3109, 0.1352, 0.588], ["Se", "4a", 0.105, 0.2191, 0.5301], ["Se", "4a", 0.2712, 0.4854, 0.7311], ["Se", "4a", 0.3088, 0.0475, 0.7906], ["Se", "4a", 0.4904, 0.1399, 0.4133]], "relaxed_in": "r²SCAN+rVV10", "starting_structure": "a guess, made by putting other elements into another crystal's structure, and relaxing or resizing it with learned potentials"}, "values": {"band_gap_eV": 2.92, "gap_type": "indirect", "valence_top_at": "Γ", "conduction_bottom_at": "near k = (0.41, 0, −0.37)", "least_direct_gap_eV": 3.04, "least_direct_gap_at": "near k = (0.39, 0, −0.46)", "band_gap_with_spin_orbit_eV": 2.9}, "ground_state": {"method": "r²SCAN+rVV10", "program": "dft", "energy_above_hull_meV_per_atom": 0, "band_gap_eV": 2.39, "magnetic_order": "none"}, "notes_on_the_results": {"notes": ["The gap with spin–orbit coupling is HSE06's, less the 0.02 eV that the coupling takes from the gap in r²SCAN on this structure."]}, "run_times": {"this_property": ["HSE06 single point with band energies (14 atoms, 32 k-points, bands at 5 k-points): 73 s on 16 vCPUs (AMD EPYC).", "r²SCAN single point, 2 runs (14 atoms): 16 s (32 k-points) and 33 s (120 k-points) on 4 vCPUs (AMD EPYC).", "r²SCAN single point with band energies (14 atoms, 32 k-points, bands at 80 k-points): 21 s on 16 vCPUs (AMD EPYC).", "r²SCAN single point with band energies, 2 runs (14 atoms, 32 k-points): 22 s (bands at 15 k-points) and 26 s (bands at 25 k-points) on 4 vCPUs (AMD EPYC).", "r²SCAN+SOC single point with band energies (14 atoms, 32 k-points, with a search for the band edges over many further k-points): 83 s on 16 vCPUs (AMD EPYC).", "Together these used 54 vCPU-minutes.", "Of these, the runs added for a study of the band edges with spin–orbit coupling (methods run: r²SCAN, r²SCAN+SOC) used 34 vCPU-minutes.", "A calculation may also rest on runs that weren't added for it."]}}